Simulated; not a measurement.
{"material": "C2/c LiTa₃O₈(110) on Fm-3m Li₂Se(110)", "family": "junctions of semiconductors and insulators", "design": {"substrate": "Li2Se", "film": "LiTa3O8", "fit": 1}, "method": "One abrupt interface between two stoichiometric slabs in vacuum, at 0 K, with the film strained to the substrate. Indices are on the axes of each space group's standard setting. Each crystal was relaxed beforehand in r²SCAN+rVV10 in VASP. The learned potential PET-MAD ranked its faces and endings, and with D3 chose the arrangement, and but for magnetic metals and some other magnets set the film's thinning and inner displacements and each slab's far face, which DFT holds as they are. r²SCAN+rVV10 in our DFT code (PAW, 480 eV, dipole correction) relaxed up to 6 Å on each side of the interface, and the same atoms of each slab alone, for up to three pairs of endings. The values are those of the pair with the highest work of separation less the cost of its two cuts, which is the potential's less what the bare slabs gain in DFT. Band edges are those of the unstrained bulk crystals in HSE06, plus any spin–orbit shift from r²SCAN in VASP, lined up by the atoms' potentials in each slab's middle, and followed to the interface along any field there.", "check_against_measurements": {"summary": "The valence offsets were compared with published measurements on 103 pairs, whatever face was measured, and the conduction offsets on 40, many of them derived from measured gaps. They were 0.91 and 0.93 eV off (root mean square). Half of the valence offsets were within 0.38 eV, but 19 missed by over 1 eV, and the worst by 3.9 eV. Sorted afterwards, those with a face that is said to be made neutral by a partly filled plane, or with a warning of a field, did no better than predicting no change, and those with a gap of over 6 eV were about 1.2 eV off. The work and the dipole are unchecked. About a fifth of the library was added after this comparison: most of its magnets, ordered alloys and semimetals, every crystal of over 24 atoms, and those with Pr, Nd or a noble gas.", "properties": {"valence offset": {"bar": "missed, with a mean error in a change of 0.92 eV, against a bar of 0.35 and 1.76 for predicting no change", "least_change_taken_as_resolved": "0.95 eV"}, "conduction offset": {"bar": "missed, with a mean error in a change of 0.70 eV, against a bar of 0.35 and 1.42 for predicting no change", "least_change_taken_as_resolved": "0.95 eV"}}}, "known_limit": "Our DFT code often warns that a k-mesh, which is shifted off Γ, lacks the crystal's symmetry. For 107 bulk crystals with that warning, the HSE06 gaps were within 0.1 eV of VASP's. Its effect on the slabs is untested.", "warnings": ["Nothing tests how far the two crystals would react in time, or whether this interface could be grown. Other faces, endings or oxygen contents can give very different values."], "caution": "Some of these results are doubtful; see the notes after them.", "substrate": {"formula": "Li2Se", "space_group": "Fm-3m", "lattice_lengths_A": [5.954, 5.954, 5.954], "face": "(110)", "cells_in_the_ending": 1, "outer_planes_before_relaxing": "Li₂Se, Li₂Se at 2.1 Å", "on_the_relaxed_bare_face": "each element's outermost atom lies at a depth of 0.0 Å for Se and 0.1 Å for Li", "hse06_gap_eV": 3.68, "r2scan_rvv10_gap_without_spin_orbit_coupling_eV": 3.4, "spin_orbit_coupling_included": true, "bare_ionisation_energy_eV": 5.77, "bare_electron_affinity_eV": 2.1}, "film": {"formula": "LiTa3O8", "space_group": "C2/c", "lattice_lengths_A": [9.385, 11.5, 5.027], "face": "(110)", "cells_in_the_ending": 1, "outer_planes_before_relaxing": "O, O at 1.3 Å, LiTaO at 1.8 Å, O at 2.1 Å (the cut goes through a plane of O₂, and leaves it partly filled, with O)", "on_the_relaxed_bare_face": "each element's outermost atom lies at a depth of 0.0 Å for O, 1.6 Å for Ta and 2.2 Å for Li", "note": "The lattice lengths are the unstrained crystal's, and the bare levels the strained film's.", "hse06_gap_eV": 4.91, "r2scan_rvv10_gap_without_spin_orbit_coupling_eV": 3.9, "spin_orbit_coupling_included": true, "bare_ionisation_energy_eV": 9.97, "bare_electron_affinity_eV": 5.07}, "fit": "2 cells of LiTa₃O₈(110) on 3 of Li₂Se(110), with [1-10] along [1-1-2], in 75.2 Å² and 225 atoms; the film is strained by +2.6% and −1.8% in the plane and −0.1% along its normal", "values": {"valence_offset_eV": -2.71, "conduction_offset_eV": -1.49, "work_of_separation_J_per_m2": 1.09, "shortest_distance_across_A": 1.93, "interface_dipole_eV": 1.49, "alignment": "staggered (type II), with the lower conduction edge in LiTa₃O₈ and the higher valence edge in Li₂Se"}, "standard_errors": {}, "definitions": {"valence_offset_eV": "The film's valence edge less the substrate's.", "conduction_offset_eV": "The film's conduction edge less the substrate's.", "work_of_separation_J_per_m2": "The energy to part the interface into two relaxed slabs, with the film still strained.", "shortest_distance_across_A": "The shortest distance between an atom of the substrate and one of the film.", "interface_dipole_eV": "How far joining raises the film's levels against the substrate's, from where a common vacuum level puts them."}, "search": ["the learned potential PET-MAD, with D3's dispersion, relaxed 32 placings of 2 pairs of endings, and has a work of separation of 1.21 J/m² for this one", "Li₂Se ends, before relaxing and in one cell of its face, in Li₂Se, Li₂Se at 2.1 Å", "LiTa₃O₈ ends, before relaxing and in one cell of its face, in O, O at 1.3 Å, LiTaO at 1.8 Å, O at 2.1 Å (the cut goes through a plane of O₂, and leaves it partly filled, with O)"], "other_endings": ["in the same DFT with LiTa₃O₈ ending in Li, O at 0.6 Å, O at 1.8 Å, TaO at 2.4 Å (the cut goes through a plane of O₂, and leaves it partly filled, with O), which ranks 0.56 J/m² behind: valence offset −2.93 eV, conduction offset −1.70 eV, dipole −1.07 eV and work of separation 0.56 J/m², with a bare ionisation energy of 7.63 eV for LiTa₃O₈ and O–Li nearest across (its joined cell's furthest atom, of Li, moved 0.94 Å)"], "bonding": "shortest distance across 1.93 Å (O–Li, the film's atom first); contacts within 1.17 times their covalent radii and 0.7 Å of both atoms' shortest: O–Li 10.6 per nm² at 1.93–2.21 Å, Ta–Se 2.7 per nm² at 2.45–2.72 Å, Li–Li 1.3 per nm² at 2.82 Å, Li–Se 1.3 per nm² at 2.83 Å", "structure": {"cell_A": [[4.21, 5.954, 0.0], [-8.42, 5.954, 0.0], [0.0, 0.0, 53.76]], "symbols": "Li Li Se Li Li Se Li Li Se Li Li Se Li Li Se Li Li Se Li Li Se Li Li Se Li Li Se Li Li Se Li Li Se Li Li Se Li Li Se Li Li Se Li Li Se Li Li Se Li Li Se Li Li Se Li Li Se Li Li Se Li Li Se Li Li Se Li Li Se Li Li Se Li Li Se Li Li Se Li Li Se O O Ta Li O O O O Ta Ta O O O O Ta Ta O O O O Li Ta O O O O Ta Li O O O O Ta Ta O O O O Ta Ta O O O O Li Ta O O O O Ta Li O O O O Ta Ta O O O O Ta Ta O O O O Li Ta O O O O Ta Li O O O O Ta Ta O O O O Ta Ta O O O O Li Ta O O O O Ta Li O O O O Ta Ta O O O O Ta Ta O O O O Li Ta O O O O Ta Li O O O O Ta Ta O O O O Ta Ta O O O O Li Ta O O", "substrate_atoms": 81, "positions_from_the_learned_potential_A": [[-2.1, 7.28, 6.88], [-6.31, 4.63, 6.88], [-4.21, 5.95, 6.78], [-4.21, 10.44, 8.87], [-4.21, 7.42, 8.86], [-2.1, 8.93, 8.82], [-2.1, 7.44, 10.96], [-6.31, 4.47, 10.96], [-4.21, 5.95, 10.97], [-4.21, 10.42, 13.05], [-4.21, 7.44, 13.05], [-2.1, 8.93, 13.05], [-2.1, 7.44, 15.16], [-2.1, 10.42, 15.16], [-4.21, 5.95, 15.16], [-4.21, 10.42, 17.26], [-4.21, 7.44, 17.26], [-2.1, 8.93, 17.26], [-2.06, 7.46, 19.43], [-6.31, 4.46, 19.4], [-4.21, 5.96, 19.33], [-4.23, 10.35, 21.4], [-4.2, 7.58, 21.31], [-2.07, 8.95, 21.51], [-2.4, 7.88, 23.87], [-2.64, 10.63, 24.35], [-4.26, 6.24, 23.39], [-6.31, 7.28, 6.88], [2.11, 4.63, 6.88], [-8.42, 5.95, 6.78], [0.0, 4.49, 8.87], [-0.0, 1.46, 8.86], [-6.31, 8.93, 8.82], [-6.31, 7.44, 10.96], [2.11, 4.47, 10.96], [-8.42, 5.95, 10.97], [0.0, 4.47, 13.05], [-0.0, 1.49, 13.05], [2.1, 2.98, 13.05], [-6.32, 7.44, 15.16], [2.1, 4.47, 15.16], [0.0, 0.0, 15.16], [0.0, 4.47, 17.26], [-0.0, 1.49, 17.26], [2.1, 2.98, 17.26], [-6.35, 7.39, 19.32], [2.11, 4.47, 19.34], [4.19, 5.94, 19.28], [0.0, 4.25, 21.23], [-0.14, 1.42, 21.38], [-6.36, 8.85, 21.32], [-6.75, 7.36, 23.42], [1.78, 4.51, 23.46], [3.89, 5.82, 23.27], [2.11, 7.28, 6.88], [-2.1, 4.63, 6.88], [0.0, 5.95, 6.78], [-4.21, 4.49, 8.87], [-0.0, 7.42, 8.86], [-2.1, 2.98, 8.82], [2.11, 7.44, 10.96], [-2.1, 4.47, 10.96], [0.0, 5.95, 10.97], [-4.21, 4.47, 13.05], [0.0, 7.44, 13.05], [-2.1, 2.98, 13.05], [-2.1, 1.49, 15.16], [-2.1, 4.47, 15.16], [-0.0, 5.95, 15.16], [-4.21, 4.47, 17.26], [0.0, 7.44, 17.26], [-2.1, 2.98, 17.26], [-2.14, 1.52, 19.41], [-2.14, 4.5, 19.39], [0.01, 5.97, 19.41], [-4.23, 4.48, 21.53], [0.03, 7.52, 21.77], [-2.13, 3.07, 21.51], [-1.73, 1.8, 23.92], [-1.38, 4.48, 23.83], [0.21, 6.52, 24.21], [-2.44, 2.49, 46.98], [0.8, 1.96, 45.66], [-2.63, 3.19, 45.43], [-0.68, 6.13, 44.74], [-0.86, 4.16, 45.04], [-0.19, 8.37, 44.88], [-1.55, 1.79, 44.26], [1.86, 4.12, 44.23], [0.32, 2.99, 44.14], [2.57, 5.89, 43.77], [-3.0, 4.31, 43.15], [0.66, 6.25, 43.2], [-0.36, 3.52, 42.35], [3.36, 5.52, 42.13], [-2.07, 3.89, 41.54], [0.06, 6.71, 41.4], [-1.58, 5.83, 41.35], [-2.33, 1.92, 41.3], [0.46, 1.37, 40.55], [1.19, 5.58, 40.46], [0.92, 3.55, 40.21], [2.99, 6.45, 40.19], [-0.39, 7.79, 39.74], [-1.17, 3.82, 39.62], [2.57, 7.08, 38.48], [1.78, 3.11, 38.36], [-1.6, 4.45, 37.92], [0.48, 7.35, 37.9], [0.2, 5.32, 37.64], [-3.28, 3.58, 37.55], [-0.5, 3.01, 36.85], [2.97, 5.09, 36.76], [1.35, 4.16, 36.68], [-0.77, 1.08, 36.65], [-1.97, 5.38, 35.93], [1.66, 7.38, 35.88], [0.64, 4.67, 34.96], [0.06, 0.71, 34.91], [-1.14, 5.02, 34.19], [0.95, 7.89, 34.17], [-0.67, 6.96, 34.08], [-1.41, 3.09, 33.99], [1.37, 2.52, 33.29], [2.1, 6.73, 33.2], [1.83, 4.7, 32.95], [-0.31, 1.65, 32.93], [-3.69, 2.98, 32.48], [-0.27, 4.97, 32.36], [-0.74, 2.28, 31.22], [2.69, 4.26, 31.1], [-0.7, 5.59, 30.66], [-2.83, 2.54, 30.64], [1.11, 6.47, 30.38], [-2.38, 4.72, 30.29], [0.39, 4.17, 29.57], [-0.37, 0.3, 29.47], [2.27, 5.25, 29.36], [0.14, 2.23, 29.46], [-1.09, 6.52, 28.63], [-1.64, 2.58, 28.63], [1.5, 5.85, 27.62], [0.97, 1.91, 27.69], [-0.29, 6.21, 26.91], [-2.35, 3.08, 26.95], [0.21, 8.14, 26.85], [-0.53, 4.28, 26.73], [2.36, 3.74, 25.92], [-1.23, 1.93, 25.91], [2.84, 5.85, 25.98], [0.65, 2.86, 25.74], [-2.75, 4.1, 25.23], [0.24, 3.34, 24.04], [-6.65, 5.47, 46.98], [-3.41, 4.93, 45.66], [-6.84, 6.17, 45.43], [-4.89, 9.1, 44.74], [-5.07, 7.13, 45.04], [-4.4, 11.35, 44.88], [-5.76, 4.77, 44.26], [-2.35, 7.1, 44.23], [-3.89, 5.96, 44.14], [-1.64, 8.87, 43.77], [-7.21, 7.29, 43.15], [-3.55, 9.22, 43.2], [-4.57, 6.5, 42.35], [-0.85, 8.5, 42.13], [-6.28, 6.86, 41.54], [-4.15, 9.69, 41.4], [-5.79, 8.81, 41.35], [-6.54, 4.89, 41.3], [-3.75, 4.35, 40.55], [-3.02, 8.55, 40.46], [-3.29, 6.53, 40.21], [-1.22, 9.43, 40.19], [-4.6, 10.76, 39.74], [-5.38, 6.8, 39.62], [-1.64, 10.06, 38.48], [-2.43, 6.09, 38.36], [-5.81, 7.42, 37.92], [-3.73, 10.33, 37.9], [-4.01, 8.3, 37.64], [-7.49, 6.55, 37.55], [-4.71, 5.98, 36.85], [-1.24, 8.07, 36.76], [-2.86, 7.14, 36.68], [-4.98, 4.05, 36.65], [-6.18, 8.36, 35.93], [-2.55, 10.36, 35.88], [-3.57, 7.65, 34.96], [-4.15, 3.69, 34.91], [-5.35, 8.0, 34.19], [-3.26, 10.87, 34.17], [-4.88, 9.93, 34.08], [-5.62, 6.07, 33.99], [-2.84, 5.5, 33.29], [-2.11, 9.7, 33.2], [-2.38, 7.68, 32.95], [-4.52, 4.63, 32.93], [-7.9, 5.96, 32.48], [-4.48, 7.95, 32.36], [-4.95, 5.25, 31.22], [-1.52, 7.24, 31.1], [-4.91, 8.57, 30.66], [-7.04, 5.52, 30.64], [-3.1, 9.45, 30.38], [-6.59, 7.7, 30.29], [-3.8, 7.13, 29.59], [-4.53, 3.26, 29.52], [-1.95, 8.3, 29.46], [-4.06, 5.21, 29.44], [-5.28, 9.54, 28.66], [-5.86, 5.54, 28.69], [-2.65, 8.82, 27.77], [-3.3, 4.8, 27.64], [-4.31, 9.13, 26.72], [-6.58, 6.15, 27.03], [-3.95, 11.12, 26.84], [-4.73, 7.2, 26.76], [-2.08, 6.64, 26.1], [-5.51, 4.89, 25.97], [-1.52, 8.9, 26.24], [-3.68, 5.69, 25.72], [-6.94, 7.16, 25.32], [-3.27, 9.03, 25.2]], "relaxed_positions_A": [[-2.1, 7.28, 6.88], [-6.31, 4.63, 6.88], [-4.21, 5.95, 6.78], [-4.21, 10.44, 8.87], [-4.21, 7.42, 8.86], [-2.1, 8.93, 8.82], [-2.1, 7.44, 10.96], [-6.31, 4.47, 10.96], [-4.21, 5.95, 10.97], [-4.21, 10.42, 13.05], [-4.21, 7.44, 13.05], [-2.1, 8.93, 13.05], [-2.1, 7.44, 15.16], [-2.1, 10.42, 15.16], [-4.21, 5.95, 15.16], [-4.21, 10.42, 17.26], [-4.21, 7.44, 17.26], [-2.1, 8.93, 17.26], [-2.06, 7.47, 19.42], [-6.31, 4.46, 19.4], [-4.21, 5.96, 19.36], [-4.25, 10.36, 21.4], [-4.19, 7.59, 21.3], [-2.08, 8.97, 21.56], [-2.36, 7.87, 23.87], [-2.6, 10.56, 24.26], [-4.22, 6.23, 23.41], [-6.31, 7.28, 6.88], [2.11, 4.63, 6.88], [-8.42, 5.95, 6.78], [0.0, 4.49, 8.87], [-0.0, 1.46, 8.86], [-6.31, 8.93, 8.82], [-6.31, 7.44, 10.96], [2.11, 4.47, 10.96], [-8.42, 5.95, 10.97], [0.0, 4.47, 13.05], [0.0, 1.49, 13.05], [2.1, 2.98, 13.05], [-6.32, 7.44, 15.16], [2.1, 4.47, 15.16], [0.0, 0.0, 15.16], [0.0, 4.47, 17.26], [0.0, 1.49, 17.26], [2.1, 2.98, 17.26], [-6.35, 7.4, 19.31], [2.12, 4.46, 19.32], [4.19, 5.94, 19.3], [0.0, 4.21, 21.17], [-0.14, 1.39, 21.4], [-6.36, 8.84, 21.35], [-6.74, 7.33, 23.43], [1.79, 4.48, 23.44], [3.89, 5.8, 23.32], [2.11, 7.28, 6.88], [-2.1, 4.63, 6.88], [0.0, 5.95, 6.78], [-4.21, 4.49, 8.87], [-0.0, 7.42, 8.86], [-2.1, 2.98, 8.82], [2.11, 7.44, 10.96], [-2.1, 4.47, 10.96], [0.0, 5.95, 10.97], [-4.21, 4.47, 13.05], [0.0, 7.44, 13.05], [-2.1, 2.98, 13.05], [-2.1, 1.49, 15.16], [-2.1, 4.47, 15.16], [0.0, 5.95, 15.16], [-4.21, 4.47, 17.26], [0.0, 7.44, 17.26], [-2.1, 2.98, 17.26], [-2.13, 1.52, 19.4], [-2.14, 4.5, 19.37], [0.01, 5.98, 19.44], [-4.22, 4.48, 21.5], [0.03, 7.5, 21.73], [-2.13, 3.07, 21.55], [-1.74, 1.78, 23.89], [-1.4, 4.47, 23.8], [0.23, 6.5, 24.28], [-2.44, 2.49, 47.02], [0.8, 1.96, 45.71], [-2.63, 3.19, 45.47], [-0.68, 6.12, 44.78], [-0.85, 4.15, 45.08], [-0.19, 8.37, 44.92], [-1.55, 1.79, 44.3], [1.86, 4.12, 44.28], [0.32, 2.98, 44.18], [2.58, 5.89, 43.81], [-2.99, 4.31, 43.2], [0.66, 6.25, 43.24], [-0.35, 3.52, 42.39], [3.36, 5.52, 42.17], [-2.07, 3.88, 41.58], [0.06, 6.71, 41.45], [-1.58, 5.83, 41.4], [-2.33, 1.92, 41.34], [0.47, 1.37, 40.59], [1.19, 5.58, 40.5], [0.92, 3.55, 40.25], [3.0, 6.45, 40.23], [-0.39, 7.79, 39.78], [-1.17, 3.82, 39.67], [2.57, 7.08, 38.52], [1.78, 3.11, 38.4], [-1.6, 4.44, 37.96], [0.48, 7.35, 37.94], [0.21, 5.32, 37.69], [-3.28, 3.57, 37.59], [-0.49, 3.01, 36.89], [2.97, 5.09, 36.81], [1.35, 4.16, 36.72], [-0.76, 1.07, 36.7], [-1.96, 5.38, 35.98], [1.66, 7.38, 35.92], [0.64, 4.67, 35.0], [0.06, 0.71, 34.95], [-1.14, 5.02, 34.23], [0.96, 7.89, 34.21], [-0.67, 6.96, 34.12], [-1.41, 3.09, 34.04], [1.38, 2.52, 33.33], [2.1, 6.72, 33.24], [1.83, 4.7, 32.99], [-0.3, 1.65, 32.97], [-3.69, 2.98, 32.52], [-0.26, 4.97, 32.41], [-0.73, 2.27, 31.26], [2.69, 4.26, 31.14], [-0.69, 5.59, 30.7], [-2.82, 2.54, 30.68], [1.11, 6.47, 30.43], [-2.37, 4.72, 30.33], [0.4, 4.16, 29.62], [-0.36, 0.3, 29.52], [2.26, 5.24, 29.4], [0.15, 2.22, 29.48], [-1.09, 6.53, 28.68], [-1.63, 2.59, 28.66], [1.51, 5.84, 27.67], [0.97, 1.9, 27.73], [-0.28, 6.22, 26.93], [-2.34, 3.08, 26.98], [0.22, 8.14, 26.91], [-0.51, 4.28, 26.76], [2.37, 3.73, 25.96], [-1.22, 1.93, 25.95], [2.85, 5.84, 25.95], [0.64, 2.86, 25.76], [-2.74, 4.12, 25.28], [0.24, 3.34, 24.06], [-6.65, 5.47, 47.02], [-3.41, 4.93, 45.71], [-6.84, 6.17, 45.47], [-4.89, 9.1, 44.78], [-5.07, 7.13, 45.08], [-4.4, 11.34, 44.92], [-5.76, 4.77, 44.3], [-2.35, 7.1, 44.28], [-3.89, 5.96, 44.18], [-1.63, 8.87, 43.81], [-7.2, 7.29, 43.2], [-3.55, 9.22, 43.24], [-4.56, 6.5, 42.39], [-0.85, 8.5, 42.17], [-6.28, 6.86, 41.58], [-4.15, 9.69, 41.45], [-5.79, 8.81, 41.4], [-6.54, 4.89, 41.34], [-3.74, 4.35, 40.59], [-3.02, 8.55, 40.5], [-3.29, 6.53, 40.25], [-1.21, 9.43, 40.23], [-4.6, 10.76, 39.78], [-5.38, 6.8, 39.67], [-1.64, 10.06, 38.52], [-2.43, 6.09, 38.4], [-5.81, 7.42, 37.96], [-3.73, 10.33, 37.94], [-4.0, 8.3, 37.69], [-7.49, 6.55, 37.59], [-4.7, 5.98, 36.89], [-1.24, 8.07, 36.81], [-2.86, 7.14, 36.72], [-4.97, 4.05, 36.7], [-6.17, 8.36, 35.98], [-2.55, 10.36, 35.92], [-3.57, 7.65, 35.0], [-4.15, 3.69, 34.95], [-5.35, 8.0, 34.23], [-3.25, 10.86, 34.21], [-4.88, 9.93, 34.12], [-5.62, 6.06, 34.04], [-2.83, 5.5, 33.33], [-2.11, 9.7, 33.24], [-2.38, 7.67, 32.99], [-4.51, 4.62, 32.97], [-7.9, 5.96, 32.52], [-4.47, 7.95, 32.41], [-4.94, 5.25, 31.26], [-1.52, 7.24, 31.14], [-4.9, 8.57, 30.7], [-7.03, 5.52, 30.68], [-3.1, 9.45, 30.43], [-6.58, 7.7, 30.33], [-3.79, 7.12, 29.65], [-4.54, 3.26, 29.57], [-1.95, 8.29, 29.49], [-4.06, 5.2, 29.46], [-5.27, 9.54, 28.71], [-5.85, 5.56, 28.71], [-2.66, 8.82, 27.81], [-3.29, 4.8, 27.68], [-4.3, 9.14, 26.74], [-6.57, 6.15, 27.04], [-3.95, 11.13, 26.88], [-4.72, 7.21, 26.78], [-2.08, 6.65, 26.16], [-5.5, 4.88, 26.01], [-1.52, 8.89, 26.28], [-3.68, 5.71, 25.74], [-6.93, 7.16, 25.35], [-3.25, 9.03, 25.24]], "largest_force_eV_per_A": 0.018}, "notes_on_the_results": {"warnings": ["LiTa₃O₈'s bare levels, and so the dipole, are those of its partly filled plane, and may be far from a real surface's. So may the line-up, where the crystals hardly bond.", "The joined cell has rearranged, moving an atom of O in LiTa₃O₈ by 3.0 Å, and another search could end elsewhere."]}, "run_times": ["structure search with the learned potential PET-MAD and D3 (225 atoms): 871 s on 16 vCPUs (AMD EPYC).", "r²SCAN+rVV10 potentials and edges of a bulk crystal in our DFT code, 2 runs (3 to 24 atoms): 9 to 10 s each on 16 vCPUs (AMD EPYC).", "HSE06 band edges of a bulk crystal in our DFT code (3 atoms): 5 s on 16 vCPUs (AMD EPYC).", "HSE06 band edges of a bulk crystal in our DFT code (24 atoms): 12 s on 60 vCPUs (AMD EPYC).", "r²SCAN+rVV10 relaxation of a slab in our DFT code, 5 runs (81 to 225 atoms): 39 to 926 s each on 16 vCPUs (Intel Xeon).", "r²SCAN+rVV10 single point of a slab in our DFT code, 5 runs (81 to 225 atoms): 46 to 362 s each on 16 vCPUs (Intel Xeon)."]}